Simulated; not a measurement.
{"material": "Pnma CaSnO₃(001) on F-43m AlAs(110)", "family": "junctions of semiconductors and insulators", "design": {"substrate": "AlAs", "film": "CaSnO3", "fit": 1}, "method": "One abrupt interface between two stoichiometric slabs in vacuum, at 0 K, with the film strained to the substrate. Indices are on the axes of each space group's standard setting. Each crystal was relaxed beforehand in r²SCAN+rVV10 in VASP. The learned potential PET-MAD ranked its faces and endings, and with D3 chose the arrangement, and but for magnetic metals and some other magnets set the film's thinning and inner displacements and each slab's far face, which DFT holds as they are. r²SCAN+rVV10 in our DFT code (PAW, 480 eV, dipole correction) relaxed up to 6 Å on each side of the interface, and the same atoms of each slab alone, for up to three pairs of endings. The values are those of the pair with the highest work of separation less the cost of its two cuts, which is the potential's less what the bare slabs gain in DFT. Band edges are those of the unstrained bulk crystals in HSE06, plus any spin–orbit shift from r²SCAN in VASP, lined up by the atoms' potentials in each slab's middle, and followed to the interface along any field there.", "check_against_measurements": {"summary": "The valence offsets were compared with published measurements on 103 pairs, whatever face was measured, and the conduction offsets on 40, many of them derived from measured gaps. They were 0.91 and 0.93 eV off (root mean square). Half of the valence offsets were within 0.38 eV, but 19 missed by over 1 eV, and the worst by 3.9 eV. Sorted afterwards, those with a face that is said to be made neutral by a partly filled plane, or with a warning of a field, did no better than predicting no change, and those with a gap of over 6 eV were about 1.2 eV off. The work and the dipole are unchecked. About a fifth of the library was added after this comparison: most of its magnets, ordered alloys and semimetals, every crystal of over 24 atoms, and those with Pr, Nd or a noble gas.", "properties": {"valence offset": {"bar": "missed, with a mean error in a change of 0.92 eV, against a bar of 0.35 and 1.76 for predicting no change", "least_change_taken_as_resolved": "0.95 eV"}, "conduction offset": {"bar": "missed, with a mean error in a change of 0.70 eV, against a bar of 0.35 and 1.42 for predicting no change", "least_change_taken_as_resolved": "0.95 eV"}}}, "known_limit": "Our DFT code often warns that a k-mesh, which is shifted off Γ, lacks the crystal's symmetry. For 107 bulk crystals with that warning, the HSE06 gaps were within 0.1 eV of VASP's. Its effect on the slabs is untested.", "warnings": ["Nothing tests how far the two crystals would react in time, or whether this interface could be grown. Other faces, endings or oxygen contents can give very different values."], "substrate": {"formula": "AlAs", "space_group": "F-43m", "lattice_lengths_A": [5.667, 5.667, 5.667], "face": "(110)", "cells_in_the_ending": 1, "outer_planes_before_relaxing": "AlAs, AlAs at 2.0 Å", "on_the_relaxed_bare_face": "each element's outermost atom lies at a depth of 0.0 Å for As and 0.7 Å for Al", "hse06_gap_eV": 1.98, "r2scan_rvv10_gap_without_spin_orbit_coupling_eV": 1.76, "spin_orbit_coupling_included": true, "bare_ionisation_energy_eV": 5.74, "bare_electron_affinity_eV": 3.76}, "film": {"formula": "CaSnO3", "space_group": "Pnma", "lattice_lengths_A": [5.683, 7.885, 5.51], "face": "(001)", "cells_in_the_ending": 1, "outer_planes_before_relaxing": "O₂, O at 0.5 Å, Ca₂Sn₂ at 1.1 Å, O at 1.7 Å", "on_the_relaxed_bare_face": "each element's outermost atom lies at a depth of 0.0 Å for O, 0.5 Å for Ca and 1.0 Å for Sn", "note": "The lattice lengths are the unstrained crystal's, and the bare levels the strained film's.", "hse06_gap_eV": 4.21, "r2scan_rvv10_gap_without_spin_orbit_coupling_eV": 3.25, "spin_orbit_coupling_included": true, "bare_ionisation_energy_eV": 7.58, "bare_electron_affinity_eV": 3.37}, "fit": "1 cell of CaSnO₃(001) on 2 of AlAs(110), with [100] along [001], in 45.4 Å² and 106 atoms; the film is strained by +1.6% and −0.3% in the plane and −0.4% along its normal", "values": {"valence_offset_eV": -2.95, "conduction_offset_eV": -0.72, "work_of_separation_J_per_m2": 2.02, "shortest_distance_across_A": 1.84, "interface_dipole_eV": -1.11, "alignment": "staggered (type II), with the lower conduction edge in CaSnO₃ and the higher valence edge in AlAs"}, "standard_errors": {}, "definitions": {"valence_offset_eV": "The film's valence edge less the substrate's.", "conduction_offset_eV": "The film's conduction edge less the substrate's.", "work_of_separation_J_per_m2": "The energy to part the interface into two relaxed slabs, with the film still strained.", "shortest_distance_across_A": "The shortest distance between an atom of the substrate and one of the film.", "interface_dipole_eV": "How far joining raises the film's levels against the substrate's, from where a common vacuum level puts them."}, "search": ["the learned potential PET-MAD, with D3's dispersion, relaxed 32 placings, and has a work of separation of 2.05 J/m² for this one", "AlAs ends, before relaxing and in one cell of its face, in AlAs, AlAs at 2.0 Å", "CaSnO₃ ends, before relaxing and in one cell of its face, in O₂, O at 0.5 Å, Ca₂Sn₂ at 1.1 Å, O at 1.7 Å"], "other_endings": [], "bonding": "shortest distance across 1.84 Å (O–Al, the film's atom first); contacts within 1.17 times their covalent radii and 0.7 Å of both atoms' shortest: O–Al 6.6 per nm² at 1.84–1.85 Å, Sn–As 4.4 per nm² at 2.69 Å, Ca–As 4.4 per nm² at 3.34 Å", "structure": {"cell_A": [[0.0, 5.667, 0.0], [-8.015, 0.0, 0.0], [0.0, 0.0, 50.4]], "symbols": "Al As Al As Al As Al As Al As Al As Al As Al As Al As Al As Al As Al As Al As Al As Al As Al As Al As Al As O O O Ca Sn Sn Ca O O O O O O Ca Sn Sn Ca O O O O O O Ca Sn Sn Ca O O O O O O Ca Sn Sn Ca O O O O O O Ca Sn Sn Ca O O O O O O Ca Sn Sn Ca O O O O O O Ca Sn Sn Ca O O O", "substrate_atoms": 36, "positions_from_the_learned_potential_A": [[-4.01, 5.24, 7.97], [-2.01, 4.08, 7.29], [-2.0, 2.85, 9.42], [-4.01, 1.43, 9.53], [-4.01, 5.65, 11.53], [-2.0, 4.22, 11.49], [-2.0, 2.83, 13.52], [-4.01, 1.42, 13.52], [-4.01, 0.0, 15.52], [-2.0, 4.25, 15.52], [-2.0, 2.83, 17.52], [-4.01, 1.42, 17.52], [-4.01, 0.02, 19.54], [-2.03, 4.25, 19.51], [-1.99, 2.79, 21.48], [-4.01, 1.43, 21.56], [-4.01, 5.39, 23.35], [-1.86, 4.26, 23.37], [-0.0, 5.24, 7.97], [-6.01, 4.08, 7.29], [-6.01, 2.85, 9.42], [-0.0, 1.43, 9.53], [-8.01, 5.65, 11.53], [-6.01, 4.22, 11.49], [-6.01, 2.83, 13.52], [0.0, 1.42, 13.52], [0.0, 0.0, 15.52], [-6.01, 4.25, 15.52], [-6.01, 2.83, 17.52], [-8.01, 1.42, 17.52], [-0.0, 5.62, 19.5], [-5.99, 4.25, 19.52], [-6.02, 2.79, 21.49], [-0.0, 1.45, 21.4], [-8.01, 0.53, 23.62], [-6.16, 4.28, 23.35], [-2.07, 3.49, 43.11], [-5.91, 3.49, 43.1], [-8.0, 5.65, 42.84], [-3.99, 2.42, 42.35], [-6.07, 5.2, 42.16], [-1.91, 5.2, 42.16], [-8.0, 2.39, 42.61], [-3.99, 0.02, 42.05], [-1.63, 1.36, 41.2], [-6.35, 1.36, 41.2], [-1.64, 4.33, 40.36], [-6.35, 4.33, 40.36], [-3.99, 2.77, 40.07], [-8.0, 0.0, 39.49], [-6.0, 2.51, 39.5], [-1.99, 2.51, 39.5], [-3.99, 5.07, 39.41], [-8.0, 2.29, 38.95], [-2.44, 0.84, 38.39], [-5.55, 0.84, 38.39], [-2.42, 3.63, 37.82], [-5.57, 3.63, 37.81], [-8.0, 5.12, 37.29], [-3.99, 2.2, 36.82], [-6.0, 5.33, 36.74], [-1.99, 5.33, 36.73], [-8.0, 2.8, 36.65], [-3.99, 5.54, 36.18], [-1.56, 1.36, 35.66], [-6.43, 1.36, 35.65], [-1.56, 4.2, 35.07], [-6.43, 4.2, 35.07], [-3.99, 2.71, 34.54], [-8.0, 5.63, 34.07], [-6.0, 2.5, 33.99], [-1.99, 2.5, 33.99], [-3.99, 5.03, 33.91], [-8.0, 2.29, 33.44], [-2.42, 0.8, 32.91], [-5.57, 0.8, 32.91], [-2.42, 3.63, 32.33], [-5.57, 3.63, 32.33], [-8.0, 5.12, 31.8], [-3.99, 2.2, 31.33], [-6.0, 5.33, 31.25], [-1.99, 5.33, 31.25], [-8.0, 2.8, 31.17], [-3.99, 5.54, 30.69], [-1.56, 1.36, 30.17], [-6.43, 1.36, 30.17], [-1.58, 4.21, 29.55], [-6.41, 4.2, 29.55], [-4.0, 2.71, 29.06], [-7.99, 5.65, 28.66], [-5.98, 2.49, 28.5], [-2.01, 2.5, 28.51], [-4.0, 5.05, 28.48], [-8.01, 2.27, 27.96], [-2.45, 0.81, 27.41], [-5.58, 0.78, 27.44], [-2.48, 3.64, 26.82], [-5.52, 3.61, 26.79], [-8.01, 4.98, 26.42], [-3.96, 2.42, 25.57], [-6.05, 5.35, 25.82], [-1.95, 5.35, 25.82], [-7.99, 2.75, 25.74], [-4.0, 0.16, 25.13], [-1.33, 1.23, 24.68], [-6.68, 1.23, 24.68]], "relaxed_positions_A": [[-4.01, 5.24, 7.97], [-2.01, 4.08, 7.29], [-2.0, 2.85, 9.42], [-4.01, 1.43, 9.53], [-4.01, 5.65, 11.53], [-2.0, 4.22, 11.49], [-2.0, 2.83, 13.52], [-4.01, 1.42, 13.52], [-4.01, 0.0, 15.52], [-2.0, 4.25, 15.52], [-2.0, 2.83, 17.52], [-4.01, 1.42, 17.52], [-4.01, 0.03, 19.54], [-2.03, 4.26, 19.52], [-1.98, 2.79, 21.49], [-4.0, 1.44, 21.58], [-4.0, 5.44, 23.38], [-1.86, 4.28, 23.4], [-0.0, 5.24, 7.97], [-6.01, 4.08, 7.29], [-6.01, 2.85, 9.42], [-0.0, 1.43, 9.53], [-8.01, 5.65, 11.53], [-6.01, 4.22, 11.49], [-6.01, 2.83, 13.52], [0.0, 1.42, 13.52], [0.0, 0.0, 15.52], [-6.01, 4.25, 15.52], [-6.01, 2.83, 17.52], [-8.01, 1.42, 17.52], [0.0, 5.62, 19.5], [-5.99, 4.26, 19.52], [-6.03, 2.79, 21.49], [0.0, 1.43, 21.42], [-8.01, 0.53, 23.66], [-6.15, 4.28, 23.4], [-2.08, 3.49, 43.12], [-5.92, 3.49, 43.12], [-8.01, 5.65, 42.86], [-4.0, 2.42, 42.37], [-6.08, 5.19, 42.17], [-1.92, 5.19, 42.17], [-8.01, 2.39, 42.63], [-4.0, 0.02, 42.07], [-1.64, 1.36, 41.22], [-6.36, 1.36, 41.21], [-1.65, 4.33, 40.38], [-6.35, 4.33, 40.38], [-4.0, 2.76, 40.09], [-8.01, -0.0, 39.51], [-6.01, 2.51, 39.52], [-1.99, 2.51, 39.52], [-4.0, 5.07, 39.42], [-8.01, 2.29, 38.97], [-2.44, 0.83, 38.4], [-5.56, 0.83, 38.41], [-2.43, 3.63, 37.83], [-5.57, 3.63, 37.83], [-8.01, 5.12, 37.3], [-4.0, 2.2, 36.83], [-6.0, 5.33, 36.75], [-2.0, 5.33, 36.75], [-8.01, 2.79, 36.67], [-4.0, 5.54, 36.2], [-1.57, 1.36, 35.67], [-6.44, 1.36, 35.67], [-1.57, 4.19, 35.09], [-6.43, 4.2, 35.09], [-4.0, 2.7, 34.56], [-8.01, 5.63, 34.09], [-6.01, 2.5, 34.01], [-2.0, 2.49, 34.01], [-4.0, 5.03, 33.93], [-8.01, 2.29, 33.46], [-2.43, 0.8, 32.93], [-5.57, 0.8, 32.93], [-2.43, 3.63, 32.35], [-5.57, 3.63, 32.34], [-8.01, 5.12, 31.82], [-4.0, 2.2, 31.35], [-6.0, 5.33, 31.27], [-2.0, 5.33, 31.27], [-8.01, 2.79, 31.19], [-4.0, 5.54, 30.71], [-1.57, 1.36, 30.19], [-6.44, 1.36, 30.19], [-1.57, 4.18, 29.6], [-6.43, 4.18, 29.6], [-4.0, 2.71, 29.1], [-8.01, 5.65, 28.68], [-5.98, 2.49, 28.51], [-2.02, 2.49, 28.51], [-4.0, 5.02, 28.48], [-8.01, 2.28, 27.98], [-2.38, 0.74, 27.53], [-5.62, 0.74, 27.53], [-2.5, 3.62, 26.82], [-5.51, 3.61, 26.82], [-8.01, 4.98, 26.46], [-4.0, 2.54, 25.39], [-6.05, 5.38, 25.86], [-1.95, 5.38, 25.86], [-8.01, 2.79, 25.74], [-4.0, 0.23, 25.17], [-1.32, 1.25, 24.72], [-6.69, 1.25, 24.72]], "largest_force_eV_per_A": 0.05}, "run_times": ["structure search with the learned potential PET-MAD and D3 (106 atoms): 201 s on 16 vCPUs (AMD EPYC).", "r²SCAN+rVV10 potentials and edges of a bulk crystal in our DFT code, 2 runs (2 to 20 atoms): 4 to 6 s each on 16 vCPUs (AMD EPYC).", "HSE06 band edges of a bulk crystal in our DFT code (2 atoms): 6 s on 16 vCPUs (AMD EPYC).", "HSE06 band edges of a bulk crystal in our DFT code (20 atoms): 8 s on 60 vCPUs (AMD EPYC).", "r²SCAN+rVV10 relaxation of a slab in our DFT code, 3 runs (36 to 106 atoms): 17 to 323 s each on 16 vCPUs (AMD EPYC, Intel Xeon).", "r²SCAN+rVV10 single point of a slab in our DFT code, 3 runs (36 to 106 atoms): 23 to 391 s each on 16 vCPUs (AMD EPYC, Intel Xeon)."]}